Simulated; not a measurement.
{"subject": "Diffusion of O as an interstitial along the coincidence interface of RuAl(110) with Ta-terminated WC-type TaN(0001)", "series": ["Interstitials diffusing along the coincidence interface of RuAl(110) with Ta-terminated WC-type TaN(0001), in which the moving element changes", "Diffusion of O as an interstitial along interfaces of RuAl (CsCl type), in which the liner or cap changes"], "method": "Plane-wave PAW r²SCAN, at a cutoff of 540 eV, with no spin–orbit coupling, zero-point energy, tunnelling or entropy. The periodic cell has 284 sites and one defect, 10.3 Å from its images. Its size is fixed, as are the atoms at its second interface, 13.0 Å away through the RuAl and 11.0 Å on the other side. The perfect crystal's cell has 128 sites, and meshes that are about as dense. A learned potential proposed the defect's forms and the hops between them, some of several atoms at once, from 4.5 Å into the RuAl, where heights are negative, to 1.0 Å beyond the interface. The guest wasn't tried on the sites of the TaN or inside that, where it may lie lower. An optimiser of ours then relaxed on r²SCAN's forces the forms that might be lowest, and the forms and saddles of the lowest routes, aiming at 0.03 eV/Å, on 3 k-points and with a Gaussian smearing of 0.25 eV. Those runs had no spin. Hops in which atoms pass from site to site in a ring round the cell, or that take an antisite about half its width from the rest of the defect, were left out. Each relaxed hop was traced from end to end, in steps that move no atom by more than about 1 Å, so a short one may have no points but its ends and its top. No frequencies were calculated. Each energy is a single point on 18 k-points, with a search for lower electronic states, extrapolated from a smearing of 0.15 eV. There the program solves a few k-points and interpolates to the rest, and the search's trials take a coarser mesh. The other methods are such single points on r²SCAN's deciding structures, on 18 k-points, scaled to their own volume of RuAl: PBEsol (510 eV, lengths × 0.9975) and RPBE (510 eV, lengths × 1.0131). Lengths, charges and moments are r²SCAN's. A route is a chain of hops that carries O on without end, at least partly along the named direction, and its migration barrier is its highest point over that defect's lowest form. Each migration barrier counts from the lowest state in its own cell, so where the interface binds the mover it can have a higher one than the crystal and still carry more.", "known_errors": "In random cases without a gap, a second search, twice as hard and on another potential, changed the easiest direction's value by 0.03 eV on average (2% of the mean value), and by over 0.1 eV in 4 of 32, and the other direction's by 0.02 eV on average (1% of the mean value), and by over 0.1 eV in 3 of 32. In tests, mostly of metals' grain boundaries, a new search in a cell of about twice the area changed the easiest direction's value by 0.15 eV on average (8% of the mean value), and by over 0.1 eV in 7 of 12, and the other direction's by 0.13 eV on average (6% of the mean value), and by over 0.1 eV in 3 of 11. One ordered boundary or interface at 0 K isn't a real one, which is more disordered and has many routes.", "lab_check": "This sort missed its lab check, of activation energies along wires' interfaces. Differences between liners or caps were off by 0.39 eV, or 128% of their measured size. Real liners and caps are often amorphous, and ours are crystals.", "clean_interface": {"method": "r²SCAN", "surface_cells_of_wire_and_partner": [6, 10], "angle_between_their_shortest_lattice_vectors_deg": 24.7, "wire_strain_percent": 0, "partner_principal_strains_percent": [1.6, -0.5], "wire_thickness_A": 13.0, "partner_thickness_A": 11.1, "wire_atoms_in_a_full_layer": 24, "wire_atoms_added_at_the_interface": 0, "wires_outer_layers": [{"atoms": 24, "spacing_from_the_partners_first_layer_A": 2.37}], "pairs_across_the_interface": {"Al-N": {"shortest_A": 3.94}, "Al-Ta": {"shortest_A": 2.65, "within_3.49_A": {"pairs_per_nm2": 17.2, "mean_A": 2.93}}, "Ru-N": {"shortest_A": 3.7}, "Ru-Ta": {"shortest_A": 2.45, "within_3.79_A": {"pairs_per_nm2": 31.8, "mean_A": 3.04}}}, "work_of_separation_J_m2": 5.07, "work_of_parting_one_layer_within_the_wire_J_m2": 4.23, "found_by": "learned potentials' searches over translations and the number of the wire's formula units, with the lowest forms relaxed in r²SCAN. The orientation and termination were chosen, and the interface was kept sharp."}, "in_the_perfect_crystal": [{"defect": "O as an interstitial", "searched": {"PET-MAD": {"starts": 19, "forms": 1, "paths": 5}, "r²SCAN": {"forms": 1, "paths": 1}}, "forms": [{"form": "A", "O": {"neighbours_A": {"Al": [1.81, 1.81], "Ru": [2.15, 2.15, 2.15, 2.16]}, "next_atom_beyond_those_A": 3.37, "Voronoi_volume_A3": 8.4, "Bader_charge_e": -1.45}, "over_the_lowest_form_eV": {"r²SCAN": 0.0}}], "main_hops": [{"hop": 1, "between_forms": ["A", "A"], "atoms_that_move_A": [["O", 2.11]], "O_at_the_top": {"neighbours_A": {"Al": [1.81, 2.12, 2.14], "Ru": [2.0, 2.0]}, "next_atom_beyond_those_A": 2.66, "Voronoi_volume_A3": 9.1, "Bader_charge_e": -1.52, "moment_muB": 0.0}, "top_over_its_two_ends_eV": {"r²SCAN": [1.6, 1.6]}, "top_over_the_lowest_form_eV": {"r²SCAN": 1.6}}], "lowest_route_in_any_direction": {"hops_in_a_repeat": 2, "repeat_A": 2.98, "highest_hop": 1, "migration_barrier_eV": {"r²SCAN": 1.6, "PBEsol": 1.38, "RPBE": 1.26}}}], "at_the_interface": [{"defect": "O as an interstitial", "searched": {"PET-MAD": {"starts": 224, "forms": 58, "paths": 177}, "r²SCAN": {"forms": 16, "paths": 18, "further_tops_looked_at": 4}}, "forms": [{"form": "A", "O": {"height_A": 0.04, "neighbours_A": {"Al": [1.98, 2.27], "Ta": [2.08, 2.09, 2.16], "Ru": [2.27]}, "next_atom_beyond_those_A": 2.63, "Voronoi_volume_A3": 9.9, "Bader_charge_e": -1.47}, "over_the_lowest_form_eV": {"r²SCAN": 0.0}}, {"form": "B", "O": {"height_A": 0.1, "neighbours_A": {"Al": [1.81], "Ta": [2.06, 2.07, 2.07]}, "next_atom_beyond_those_A": 2.36, "Voronoi_volume_A3": 10.1, "Bader_charge_e": -1.47}, "over_the_lowest_form_eV": {"r²SCAN": 0.11}}, {"form": "C", "O": {"height_A": 0.11, "neighbours_A": {"Al": [1.84], "Ta": [2.05, 2.05, 2.07]}, "next_atom_beyond_those_A": 2.56, "Voronoi_volume_A3": 9.8, "Bader_charge_e": -1.47}, "over_the_lowest_form_eV": {"r²SCAN": 0.21}}, {"form": "D", "O": {"height_A": 0.52, "neighbours_A": {"Al": [1.88], "Ta": [1.95, 1.98, 2.03]}, "next_atom_beyond_those_A": 2.7, "Voronoi_volume_A3": 10.6, "Bader_charge_e": -1.48}, "over_the_lowest_form_eV": {"r²SCAN": 0.33}}, {"form": "E", "O": {"height_A": 0.57, "neighbours_A": {"Ta": [1.96, 1.97, 2.04], "Al": [2.0]}, "next_atom_beyond_those_A": 2.63, "Voronoi_volume_A3": 10.3, "Bader_charge_e": -1.43}, "over_the_lowest_form_eV": {"r²SCAN": 0.38}}, {"form": "F", "O": {"height_A": 0.14, "neighbours_A": {"Al": [1.98], "Ta": [2.05, 2.05, 2.07], "Ru": [2.08]}, "next_atom_beyond_those_A": 2.58, "Voronoi_volume_A3": 9.7, "Bader_charge_e": -1.42}, "over_the_lowest_form_eV": {"r²SCAN": 0.39}}, {"form": "G", "O": {"height_A": 0.13, "neighbours_A": {"Ta": [2.02, 2.03, 2.09], "Ru": [2.02], "Al": [2.05]}, "next_atom_beyond_those_A": 2.56, "Voronoi_volume_A3": 9.8, "Bader_charge_e": -1.4}, "over_the_lowest_form_eV": {"r²SCAN": 0.39}}, {"form": "H", "O": {"height_A": 0.6, "neighbours_A": {"Ta": [1.95, 1.97, 2.01], "Ru": [2.04]}, "next_atom_beyond_those_A": 2.66, "Voronoi_volume_A3": 10.4, "Bader_charge_e": -1.29}, "over_the_lowest_form_eV": {"r²SCAN": 0.44}}, {"form": "I", "O": {"height_A": 0.41, "neighbours_A": {"Al": [1.92], "Ta": [1.98, 2.02, 2.07]}, "next_atom_beyond_those_A": 2.57, "Voronoi_volume_A3": 10.5, "Bader_charge_e": -1.48}, "over_the_lowest_form_eV": {"r²SCAN": 0.64}}, {"form": "J", "O": {"height_A": 0.34, "neighbours_A": {"Ru": [1.91], "Ta": [1.96, 1.97, 1.99]}, "next_atom_beyond_those_A": 2.43, "Voronoi_volume_A3": 9.8, "Bader_charge_e": -1.27}, "over_the_lowest_form_eV": {"r²SCAN": 1.39}}], "main_hops": [{"hop": 1, "between_forms": ["I", "F"], "atoms_that_move_A": [["O", 1.74]], "O_at_the_top": {"height_A": 0.17, "neighbours_A": {"Ta": [1.95, 2.01], "Ru": [2.07], "Al": [2.12]}, "next_atom_beyond_those_A": 2.56, "Voronoi_volume_A3": 10.3, "Bader_charge_e": -1.4}, "top_over_its_two_ends_eV": {"r²SCAN": [0.81, 1.06]}, "top_over_the_lowest_form_eV": {"r²SCAN": 1.45}}, {"hop": 2, "between_forms": ["E", "C"], "atoms_that_move_A": [["O", 1.68]], "O_at_the_top": {"height_A": 0.31, "neighbours_A": {"Al": [1.79], "Ta": [1.92, 1.92]}, "next_atom_beyond_those_A": 2.51, "Voronoi_volume_A3": 10.9, "Bader_charge_e": -1.44}, "top_over_its_two_ends_eV": {"r²SCAN": [1.13, 1.3]}, "top_over_the_lowest_form_eV": {"r²SCAN": 1.51}}, {"hop": 3, "between_forms": ["B", "I"], "atoms_that_move_A": [["O", 1.65]], "O_at_the_top": {"height_A": 0.28, "neighbours_A": {"Al": [1.76], "Ta": [1.92, 1.95]}, "next_atom_beyond_those_A": 2.58, "Voronoi_volume_A3": 11.1, "Bader_charge_e": -1.46}, "top_over_its_two_ends_eV": {"r²SCAN": [1.43, 0.9]}, "top_over_the_lowest_form_eV": {"r²SCAN": 1.54}}, {"hop": 4, "between_forms": ["G", "H"], "atoms_that_move_A": [["O", 1.83]], "O_at_the_top": {"height_A": 0.01, "neighbours_A": {"Al": [1.95], "Ta": [1.98, 2.11], "Ru": [2.03]}, "next_atom_beyond_those_A": 2.46, "Voronoi_volume_A3": 10.3, "Bader_charge_e": -1.42}, "top_over_its_two_ends_eV": {"r²SCAN": [1.18, 1.13]}, "top_over_the_lowest_form_eV": {"r²SCAN": 1.57}}, {"hop": 5, "between_forms": ["D", "J"], "atoms_that_move_A": [["O", 1.78]], "O_at_the_top": {"height_A": 0.01, "neighbours_A": {"Al": [1.97], "Ta": [2.01, 2.02], "Ru": [2.03]}, "next_atom_beyond_those_A": 2.47, "Voronoi_volume_A3": 10.1, "Bader_charge_e": -1.41}, "top_over_its_two_ends_eV": {"r²SCAN": [1.31, 0.25]}, "top_over_the_lowest_form_eV": {"r²SCAN": 1.64}}, {"hop": 6, "between_forms": ["D", "F"], "atoms_that_move_A": [["O", 1.7]], "O_at_the_top": {"height_A": 0.18, "neighbours_A": {"Al": [1.78], "Ta": [1.94, 1.98]}, "next_atom_beyond_those_A": 2.46, "Voronoi_volume_A3": 10.6, "Bader_charge_e": -1.46}, "top_over_its_two_ends_eV": {"r²SCAN": [1.43, 1.37]}, "top_over_the_lowest_form_eV": {"r²SCAN": 1.76}}, {"hop": 7, "between_forms": ["I", "J"], "atoms_that_move_A": [["O", 1.81]], "O_at_the_top": {"height_A": -0.04, "neighbours_A": {"Ta": [2.02, 2.07], "Ru": [2.04], "Al": [2.18]}, "next_atom_beyond_those_A": 2.46, "Voronoi_volume_A3": 10.4, "Bader_charge_e": -1.36}, "top_over_its_two_ends_eV": {"r²SCAN": [1.25, 0.5]}, "top_over_the_lowest_form_eV": {"r²SCAN": 1.89}}], "lowest_route_along_[001]": {"hops_in_a_repeat": 14, "repeat_A": {"[001]": 17.9, "[1-10]": 0.0}, "highest_hop": 6, "migration_barrier_eV": {"r²SCAN": 1.76, "PBEsol": 1.79, "RPBE": 1.53}}, "lowest_route_along_[1-10]": {"hops_in_a_repeat": 4, "repeat_A": {"[001]": 2.98, "[1-10]": 4.22}, "highest_hop": 7, "migration_barrier_eV": {"r²SCAN": 1.89, "PBEsol": 1.8, "RPBE": 1.68}}}], "result": {"in the perfect crystal": {"migration_barrier_eV": {"r²SCAN": 1.6, "PBEsol": 1.38, "RPBE": 1.26}}, "along [001]": {"migration_barrier_eV": {"r²SCAN": 1.76, "PBEsol": 1.79, "RPBE": 1.53}}, "along [1-10]": {"migration_barrier_eV": {"r²SCAN": 1.89, "PBEsol": 1.8, "RPBE": 1.68}}, "segregation_energy_eV_negative_if_bound": {"r²SCAN": -1.7, "PBEsol": -1.88, "RPBE": -1.73}, "easiest_top_over_the_lowest_state_in_the_perfect_crystal_eV": {"r²SCAN": 0.06, "PBEsol": -0.08, "RPBE": -0.19}, "easiest_direction_less_the_perfect_crystal_eV": {"r²SCAN": 0.16, "PBEsol": 0.41, "RPBE": 0.28}, "agreement": "The methods agree on the sign. In r²SCAN, PBEsol and RPBE the migration barrier is higher along the interface. They span 0.25 eV, or 61% of the largest.", "with_the_segregation_energy_counted": {"about": "That difference plus the segregation energy is the change in the activation energy of the flux that this defect carries, while it's dilute and in equilibrium with the perfect crystal. A strongly bound one soon fills its sites, and then gains less. Another defect may carry more.", "easiest_direction_less_the_perfect_crystal_eV": {"r²SCAN": -1.54, "PBEsol": -1.46, "RPBE": -1.45}, "agreement": "The methods agree on the sign. In r²SCAN, PBEsol and RPBE that flux has a lower activation energy along the interface. They span 0.09 eV, or 6% of the largest."}, "log10_rates": {"about": "The common logarithm of (kT/h) exp(−E/kT), per second, with that migration barrier as E. The prefactor is assumed, and entropies and correlation are left out, so it may be off by a few powers of ten. It's for a defect that is already there.", "at_100_C": {"easiest direction": {"r²SCAN": -10.9, "PBEsol": -11.3, "RPBE": -7.8, "spread": 3.5}, "perfect crystal": {"r²SCAN": -8.7, "PBEsol": -5.7, "RPBE": -4.1, "spread": 4.6}}, "at_400_C": {"easiest direction": {"r²SCAN": -0.0, "PBEsol": -0.3, "RPBE": 1.7, "spread": 2.0}, "perfect crystal": {"r²SCAN": 1.2, "PBEsol": 2.8, "RPBE": 3.7, "spread": 2.5}}}}, "structures": {"of": "O as an interstitial, at the interface, relaxed in r²SCAN", "cell_A": [[5.9655, 8.4365, 0.0], [-11.931, 8.4365, 0.0], [0.6049, -0.4314, 24.0188]], "interface_at_z_A": 12.01, "symbols": "Ru Al Ru Al Ru Al Ru Al Ru Al Ru Al N N N N N N N N N N Ta Ta Ta Ta Ta Ta Ta Ta Ta Ta Ru Al Ru Al Ru Al Ru Al Ru Al Ru Al N N N N N N N N N N Ta Ta Ta Ta Ta Ta Ta Ta Ta Ta Ru Al Ru Al Ru Al Ru Al Ru Al Ru Al Ru Al Ru Al Ru Al Ru Al Ru Al Ru Al Ru Al Ru Al Ru Al Ru Al Ru Al Ru Al Ru Al Ru Al Ru Al Ru Al Ru Al Ru Al Ru Al Ru Al Ru Al Ru Al Ru Al Ru Al Ta Ta Ta Ta Ta Ta Ta Ta Ta Ta N N N N N N N N N N Ta Ta Ta Ta Ta Ta Ta Ta Ta Ta N N N N N N N N N N Ta Ta Ta Ta Ta Ta Ta Ta Ta Ta Ru Al Ru Al Ru Al Ru Al Ru Al Ru Al Ru Al Ru Al Ru Al Ru Al Ru Al Ru Al Ru Al Ru Al Ru Al Ru Al Ru Al Ru Al Ru Al Ru Al Ru Al Ru Al Ru Al Ru Al Ru Al Ru Al Ru Al Ru Al Ru Al Ru Al Ta Ta Ta Ta Ta Ta Ta Ta Ta Ta N N N N N N N N N N Ta Ta Ta Ta Ta Ta Ta Ta Ta Ta N N N N N N N N N N Ta Ta Ta Ta Ta Ta Ta Ta Ta Ta O", "lowest_form_A": [[-9.37, 7.98, 0.03], [-7.83, 10.12, 0.5], [-2.6, 7.62, 24.01], [-4.74, 5.96, 0.29], [-6.54, 7.94, 0.08], [-7.87, 5.76, 0.23], [-3.02, 3.96, 0.14], [-1.65, 6.1, 0.28], [2.67, 3.87, 0.05], [1.2, 1.73, 0.28], [-0.2, 3.88, 0.05], [-1.74, 1.77, 0.51], [2.99, 4.18, 20.41], [0.58, 5.85, 20.42], [-1.83, 7.57, 20.38], [-7.12, 5.09, 20.33], [-9.5, 6.76, 20.38], [0.29, 2.91, 20.41], [-2.12, 4.57, 20.39], [-4.45, 6.33, 20.36], [-6.8, 8.03, 20.37], [-9.22, 9.69, 20.4], [2.0, 2.8, 21.87], [-0.46, 4.38, 21.86], [-2.8, 6.12, 21.86], [-5.07, 7.92, 21.83], [-7.5, 9.58, 21.88], [-0.7, 1.5, 21.91], [-3.19, 3.16, 21.86], [-5.48, 4.96, 21.84], [-7.74, 6.66, 21.81], [-10.17, 8.26, 21.85], [-6.39, 12.2, 0.03], [-4.85, 14.34, 0.5], [0.38, 11.84, 24.01], [-1.76, 10.18, 0.29], [-3.55, 12.16, 0.08], [-4.89, 9.98, 0.23], [-0.04, 8.18, 0.14], [1.33, 10.32, 0.28], [5.66, 8.09, 0.05], [4.18, 5.95, 0.28], [2.78, 8.1, 0.05], [1.24, 5.99, 0.51], [5.98, 8.4, 20.41], [3.56, 10.07, 20.42], [1.15, 11.79, 20.38], [-4.14, 9.3, 20.33], [-6.51, 10.98, 20.38], [3.27, 7.13, 20.41], [0.86, 8.79, 20.39], [-1.47, 10.55, 20.36], [-3.82, 12.25, 20.37], [-6.24, 13.91, 20.4], [4.99, 7.02, 21.87], [2.52, 8.59, 21.86], [0.18, 10.34, 21.86], [-2.09, 12.14, 21.83], [-4.52, 13.8, 21.88], [2.28, 5.71, 21.91], [-0.21, 7.38, 21.86], [-2.5, 9.18, 21.84], [-4.76, 10.88, 21.81], [-7.19, 12.48, 21.85], [-9.31, 10.16, 2.39], [-10.76, 8.01, 2.33], [-6.29, 5.93, 2.28], [-4.78, 8.02, 2.27], [-6.27, 10.11, 2.33], [-7.82, 8.02, 2.36], [-3.25, 5.97, 2.32], [-4.75, 3.88, 2.28], [-0.25, 1.73, 2.41], [1.2, 3.87, 2.35], [-0.29, 5.98, 2.38], [-1.72, 3.86, 2.38], [2.68, 3.83, 4.46], [1.18, 1.73, 4.53], [-6.26, 8.03, 4.41], [-7.76, 5.92, 4.44], [-9.27, 8.03, 4.43], [-7.76, 10.14, 4.46], [-3.28, 8.05, 4.41], [-4.78, 5.94, 4.43], [-0.3, 3.85, 4.47], [-1.79, 1.74, 4.5], [-3.28, 3.84, 4.44], [-1.8, 5.96, 4.49], [-0.32, 1.73, 6.61], [1.18, 3.84, 6.55], [-6.27, 10.14, 6.56], [-7.77, 8.03, 6.49], [-9.23, 10.16, 6.57], [-10.74, 8.06, 6.54], [-6.28, 5.92, 6.55], [-4.78, 8.03, 6.52], [-0.31, 5.95, 6.61], [-1.81, 3.84, 6.58], [-3.3, 5.93, 6.58], [-4.78, 3.82, 6.54], [-0.31, 3.84, 8.68], [-1.78, 1.75, 8.76], [-9.21, 8.01, 8.62], [-7.75, 10.17, 8.69], [2.68, 3.86, 8.65], [1.24, 1.72, 8.64], [-6.33, 8.02, 8.61], [-7.77, 5.88, 8.66], [-3.32, 3.82, 8.73], [-1.81, 5.91, 8.74], [-3.3, 7.99, 8.66], [-4.85, 5.9, 8.64], [-0.23, 5.92, 11.04], [-1.77, 3.84, 10.73], [-9.19, 10.01, 10.93], [-10.73, 8.03, 10.52], [-0.06, 1.81, 10.9], [1.23, 3.92, 10.66], [-6.29, 10.19, 10.99], [-7.73, 8.01, 10.72], [-3.56, 5.82, 10.93], [-4.9, 3.64, 10.78], [-6.39, 5.84, 10.98], [-4.86, 8.0, 10.51], [1.96, 2.73, 13.22], [-0.4, 4.44, 13.2], [-2.68, 6.23, 13.21], [-5.11, 7.89, 13.15], [-7.56, 9.55, 13.15], [-0.79, 1.49, 13.21], [-3.09, 3.26, 13.21], [-5.35, 4.97, 13.22], [-7.79, 6.58, 13.18], [-10.25, 8.27, 13.14], [2.98, 4.18, 14.68], [0.58, 5.88, 14.68], [-4.73, 3.39, 14.71], [-7.1, 5.08, 14.65], [-6.54, 10.95, 14.65], [0.28, 2.88, 14.67], [-2.06, 4.64, 14.69], [-4.41, 6.34, 14.66], [-6.83, 8.01, 14.63], [-9.26, 9.67, 14.64], [1.98, 2.78, 16.09], [-0.39, 4.47, 16.1], [-2.76, 6.19, 16.09], [-5.14, 7.88, 16.05], [-7.54, 9.55, 16.06], [-0.7, 1.51, 16.1], [-3.06, 3.22, 16.1], [-5.44, 4.93, 16.09], [-7.83, 6.61, 16.06], [-10.24, 8.27, 16.06], [2.99, 4.19, 17.54], [0.6, 5.87, 17.55], [-1.78, 7.58, 17.53], [-7.14, 5.06, 17.5], [-6.55, 10.95, 17.52], [0.3, 2.91, 17.54], [-2.08, 4.62, 17.54], [-4.45, 6.33, 17.51], [-6.84, 8.02, 17.5], [-9.23, 9.68, 17.52], [1.99, 2.78, 18.98], [-0.4, 4.46, 18.98], [-2.78, 6.16, 18.97], [-5.14, 7.88, 18.94], [-7.53, 9.56, 18.97], [-0.7, 1.51, 19.0], [-3.09, 3.2, 18.98], [-5.45, 4.92, 18.95], [-7.83, 6.62, 18.94], [-10.23, 8.28, 18.96], [-6.33, 14.38, 2.39], [-7.78, 12.23, 2.33], [-3.3, 10.15, 2.28], [-1.8, 12.24, 2.27], [-3.28, 14.33, 2.34], [-4.84, 12.24, 2.36], [-0.26, 10.19, 2.32], [-1.76, 8.1, 2.29], [2.73, 5.95, 2.41], [4.19, 8.09, 2.35], [2.69, 10.2, 2.38], [1.26, 8.08, 2.39], [5.66, 8.05, 4.46], [4.16, 5.95, 4.53], [-3.28, 12.25, 4.41], [-4.78, 10.14, 4.45], [-6.29, 12.25, 4.43], [-4.78, 14.36, 4.46], [-0.3, 12.26, 4.41], [-1.79, 10.15, 4.43], [2.68, 8.07, 4.48], [1.2, 5.95, 4.51], [-0.3, 8.06, 4.45], [1.19, 10.17, 4.5], [2.67, 5.95, 6.62], [4.16, 8.06, 6.56], [-3.29, 14.36, 6.56], [-4.78, 12.25, 6.49], [-6.26, 14.38, 6.58], [-7.75, 12.27, 6.54], [-3.3, 10.14, 6.55], [-1.8, 12.25, 6.52], [2.68, 10.17, 6.62], [1.18, 8.06, 6.6], [-0.32, 10.14, 6.58], [-1.8, 8.04, 6.54], [2.7, 8.07, 8.72], [1.17, 5.98, 8.73], [-6.23, 12.25, 8.63], [-4.77, 14.39, 8.68], [5.66, 8.07, 8.65], [4.23, 5.94, 8.68], [-3.35, 12.24, 8.62], [-4.8, 10.1, 8.67], [-0.34, 8.05, 8.73], [1.18, 10.12, 8.74], [-0.31, 12.21, 8.67], [-1.87, 10.13, 8.64], [2.74, 10.16, 11.04], [1.18, 8.09, 10.73], [-6.2, 14.39, 10.99], [-7.73, 12.26, 10.53], [2.83, 6.12, 10.81], [4.28, 8.19, 10.75], [-3.3, 14.38, 10.97], [-4.78, 12.26, 10.74], [-0.59, 10.05, 10.93], [-1.92, 7.86, 10.78], [-3.42, 10.07, 10.99], [-1.88, 12.22, 10.51], [4.93, 6.95, 13.21], [2.58, 8.65, 13.2], [0.3, 10.44, 13.21], [-2.12, 12.12, 13.15], [-4.55, 13.78, 13.18], [2.21, 5.71, 13.27], [-0.11, 7.49, 13.21], [-2.37, 9.19, 13.22], [-4.79, 10.8, 13.18], [-7.2, 12.48, 13.22], [5.95, 8.4, 14.66], [3.54, 10.1, 14.68], [-1.75, 7.61, 14.71], [-4.12, 9.3, 14.65], [-3.56, 15.16, 14.64], [3.25, 7.11, 14.69], [0.92, 8.85, 14.69], [-1.43, 10.56, 14.66], [-3.84, 12.23, 14.64], [-6.26, 13.89, 14.66], [4.97, 7.0, 16.09], [2.59, 8.69, 16.1], [0.23, 10.4, 16.09], [-2.15, 12.1, 16.06], [-4.56, 13.77, 16.07], [2.28, 5.73, 16.12], [-0.08, 7.44, 16.1], [-2.46, 9.15, 16.09], [-4.85, 10.83, 16.07], [-7.25, 12.49, 16.09], [5.97, 8.41, 17.53], [3.58, 10.09, 17.54], [1.21, 11.8, 17.53], [-4.16, 9.28, 17.5], [-3.56, 15.18, 17.51], [3.28, 7.13, 17.55], [0.9, 8.84, 17.54], [-1.47, 10.55, 17.52], [-3.85, 12.24, 17.51], [-6.25, 13.9, 17.53], [4.98, 7.0, 18.98], [2.58, 8.68, 18.98], [0.2, 10.38, 18.97], [-2.16, 12.1, 18.94], [-4.55, 13.78, 18.97], [2.28, 5.73, 19.0], [-0.1, 7.41, 18.98], [-2.47, 9.14, 18.95], [-4.85, 10.84, 18.94], [-7.24, 12.5, 18.97], [3.0, 4.23, 12.05]], "top_of_the_easiest_route_A": [[-9.37, 7.98, 0.03], [-7.83, 10.12, 0.5], [-2.6, 7.62, 24.01], [-4.74, 5.96, 0.29], [-6.54, 7.94, 0.08], [-7.87, 5.76, 0.23], [-3.02, 3.96, 0.14], [-1.65, 6.1, 0.28], [2.67, 3.87, 0.05], [1.2, 1.73, 0.28], [-0.2, 3.88, 0.05], [-1.74, 1.77, 0.51], [2.99, 4.18, 20.41], [0.58, 5.85, 20.42], [-1.83, 7.57, 20.38], [-7.12, 5.09, 20.33], [-9.5, 6.76, 20.38], [0.29, 2.91, 20.41], [-2.12, 4.57, 20.39], [-4.45, 6.33, 20.36], [-6.8, 8.03, 20.37], [-9.22, 9.69, 20.4], [2.0, 2.8, 21.87], [-0.46, 4.38, 21.86], [-2.8, 6.12, 21.86], [-5.07, 7.92, 21.83], [-7.5, 9.58, 21.88], [-0.7, 1.5, 21.91], [-3.19, 3.16, 21.86], [-5.48, 4.96, 21.84], [-7.74, 6.66, 21.81], [-10.17, 8.26, 21.85], [-6.39, 12.2, 0.03], [-4.85, 14.34, 0.5], [0.38, 11.84, 24.01], [-1.76, 10.18, 0.29], [-3.55, 12.16, 0.08], [-4.89, 9.98, 0.23], [-0.04, 8.18, 0.14], [1.33, 10.32, 0.28], [5.66, 8.09, 0.05], [4.18, 5.95, 0.28], [2.78, 8.1, 0.05], [1.24, 5.99, 0.51], [5.98, 8.4, 20.41], [3.56, 10.07, 20.42], [1.15, 11.79, 20.38], [-4.14, 9.3, 20.33], [-6.51, 10.98, 20.38], [3.27, 7.13, 20.41], [0.86, 8.79, 20.39], [-1.47, 10.55, 20.36], [-3.82, 12.25, 20.37], [-6.24, 13.91, 20.4], [4.99, 7.02, 21.87], [2.52, 8.59, 21.86], [0.18, 10.34, 21.86], [-2.09, 12.14, 21.83], [-4.52, 13.8, 21.88], [2.28, 5.71, 21.91], [-0.21, 7.38, 21.86], [-2.5, 9.18, 21.84], [-4.76, 10.88, 21.81], [-7.19, 12.48, 21.85], [-9.31, 10.16, 2.39], [-10.76, 8.02, 2.33], [-6.28, 5.93, 2.28], [-4.77, 8.02, 2.26], [-6.26, 10.11, 2.33], [-7.82, 8.03, 2.36], [-3.24, 5.97, 2.32], [-4.74, 3.88, 2.28], [-0.24, 1.74, 2.41], [1.21, 3.88, 2.35], [-0.29, 5.99, 2.38], [-1.72, 3.86, 2.38], [2.7, 3.84, 4.45], [1.19, 1.73, 4.53], [-6.25, 8.03, 4.4], [-7.75, 5.93, 4.44], [-9.26, 8.04, 4.43], [-7.74, 10.14, 4.45], [-3.27, 8.05, 4.4], [-4.77, 5.94, 4.42], [-0.29, 3.85, 4.47], [-1.78, 1.74, 4.5], [-3.27, 3.85, 4.44], [-1.78, 5.96, 4.49], [-0.3, 1.74, 6.61], [1.2, 3.84, 6.55], [-6.25, 10.14, 6.55], [-7.74, 8.04, 6.47], [-9.21, 10.17, 6.56], [-10.72, 8.06, 6.54], [-6.26, 5.92, 6.54], [-4.77, 8.03, 6.52], [-0.29, 5.95, 6.61], [-1.8, 3.84, 6.58], [-3.29, 5.93, 6.58], [-4.77, 3.82, 6.54], [-0.27, 3.84, 8.71], [-1.77, 1.75, 8.75], [-9.18, 8.03, 8.61], [-7.72, 10.18, 8.67], [2.74, 3.86, 8.6], [1.29, 1.73, 8.62], [-6.31, 8.03, 8.61], [-7.76, 5.88, 8.66], [-3.31, 3.82, 8.72], [-1.8, 5.92, 8.73], [-3.28, 8.0, 8.66], [-4.84, 5.91, 8.64], [-0.29, 6.0, 11.0], [-1.8, 3.88, 10.71], [-9.12, 10.1, 10.94], [-10.66, 8.03, 10.52], [-0.03, 1.73, 10.83], [1.38, 4.01, 10.54], [-6.25, 10.19, 10.97], [-7.72, 8.03, 10.73], [-3.57, 5.84, 10.92], [-4.88, 3.65, 10.78], [-6.39, 5.84, 10.99], [-4.84, 8.01, 10.51], [2.09, 2.62, 13.23], [-0.55, 4.55, 13.29], [-2.73, 6.27, 13.22], [-5.11, 7.9, 13.15], [-7.48, 9.53, 13.18], [-0.81, 1.48, 13.17], [-3.1, 3.29, 13.22], [-5.37, 4.97, 13.22], [-7.79, 6.58, 13.19], [-10.23, 8.24, 13.14], [2.97, 4.17, 14.66], [0.54, 5.88, 14.7], [-4.74, 3.39, 14.72], [-7.11, 5.08, 14.66], [-6.54, 10.94, 14.64], [0.26, 2.89, 14.68], [-2.11, 4.65, 14.74], [-4.43, 6.35, 14.67], [-6.83, 8.01, 14.65], [-9.23, 9.63, 14.67], [1.98, 2.77, 16.09], [-0.4, 4.46, 16.12], [-2.77, 6.19, 16.11], [-5.14, 7.88, 16.06], [-7.54, 9.54, 16.08], [-0.7, 1.51, 16.09], [-3.08, 3.22, 16.11], [-5.45, 4.93, 16.09], [-7.84, 6.61, 16.07], [-10.24, 8.26, 16.06], [2.98, 4.19, 17.53], [0.6, 5.87, 17.55], [-1.78, 7.58, 17.54], [-7.14, 5.06, 17.51], [-6.55, 10.96, 17.51], [0.29, 2.91, 17.54], [-2.09, 4.62, 17.55], [-4.46, 6.33, 17.52], [-6.84, 8.02, 17.51], [-9.24, 9.68, 17.52], [1.99, 2.78, 18.98], [-0.41, 4.46, 18.99], [-2.78, 6.16, 18.97], [-5.14, 7.88, 18.95], [-7.54, 9.56, 18.97], [-0.7, 1.5, 18.99], [-3.09, 3.19, 18.98], [-5.45, 4.92, 18.96], [-7.83, 6.62, 18.94], [-10.23, 8.28, 18.96], [-6.32, 14.38, 2.39], [-7.77, 12.23, 2.33], [-3.3, 10.15, 2.28], [-1.79, 12.24, 2.26], [-3.28, 14.33, 2.33], [-4.83, 12.24, 2.35], [-0.26, 10.19, 2.32], [-1.76, 8.1, 2.28], [2.74, 5.95, 2.41], [4.19, 8.09, 2.35], [2.69, 10.2, 2.38], [1.26, 8.08, 2.39], [5.68, 8.06, 4.45], [4.18, 5.95, 4.53], [-3.27, 12.25, 4.4], [-4.76, 10.14, 4.44], [-6.27, 12.26, 4.42], [-4.77, 14.36, 4.45], [-0.29, 12.26, 4.4], [-1.78, 10.16, 4.43], [2.7, 8.07, 4.47], [1.21, 5.96, 4.5], [-0.29, 8.06, 4.45], [1.2, 10.17, 4.5], [2.69, 5.96, 6.61], [4.19, 8.06, 6.56], [-3.27, 14.36, 6.55], [-4.76, 12.26, 6.48], [-6.23, 14.39, 6.57], [-7.72, 12.28, 6.52], [-3.28, 10.14, 6.54], [-1.78, 12.25, 6.52], [2.69, 10.17, 6.62], [1.19, 8.06, 6.6], [-0.3, 10.15, 6.58], [-1.78, 8.03, 6.54], [2.72, 8.08, 8.72], [1.21, 6.0, 8.73], [-6.2, 12.26, 8.62], [-4.75, 14.4, 8.68], [5.68, 8.08, 8.66], [4.26, 5.96, 8.65], [-3.33, 12.25, 8.62], [-4.78, 10.11, 8.66], [-0.32, 8.06, 8.73], [1.19, 10.13, 8.74], [-0.29, 12.21, 8.66], [-1.86, 10.13, 8.64], [2.76, 10.16, 11.04], [1.21, 8.08, 10.74], [-6.18, 14.39, 10.99], [-7.72, 12.28, 10.53], [2.93, 6.05, 10.9], [4.3, 8.19, 10.74], [-3.28, 14.39, 10.98], [-4.76, 12.27, 10.74], [-0.56, 10.05, 10.92], [-1.92, 7.88, 10.78], [-3.39, 10.08, 10.98], [-1.86, 12.22, 10.51], [4.9, 6.92, 13.2], [2.57, 8.66, 13.21], [0.3, 10.45, 13.21], [-2.13, 12.11, 13.15], [-4.56, 13.77, 13.17], [2.21, 5.74, 13.22], [-0.13, 7.49, 13.21], [-2.38, 9.21, 13.22], [-4.8, 10.8, 13.18], [-7.25, 12.47, 13.15], [5.94, 8.4, 14.63], [3.54, 10.09, 14.67], [-1.76, 7.62, 14.72], [-4.12, 9.3, 14.66], [-3.57, 15.15, 14.64], [3.23, 7.1, 14.67], [0.91, 8.86, 14.69], [-1.43, 10.56, 14.66], [-3.85, 12.24, 14.64], [-6.28, 13.89, 14.64], [4.96, 7.0, 16.08], [2.58, 8.68, 16.1], [0.22, 10.4, 16.1], [-2.16, 12.1, 16.06], [-4.57, 13.77, 16.07], [2.27, 5.72, 16.1], [-0.09, 7.44, 16.11], [-2.46, 9.15, 16.09], [-4.85, 10.83, 16.07], [-7.26, 12.49, 16.07], [5.97, 8.41, 17.53], [3.58, 10.09, 17.54], [1.2, 11.8, 17.54], [-4.16, 9.28, 17.51], [-3.57, 15.18, 17.51], [3.28, 7.13, 17.54], [0.9, 8.84, 17.54], [-1.47, 10.55, 17.52], [-3.86, 12.24, 17.51], [-6.26, 13.9, 17.52], [4.97, 7.0, 18.97], [2.58, 8.68, 18.98], [0.2, 10.38, 18.97], [-2.16, 12.1, 18.94], [-4.55, 13.78, 18.97], [2.28, 5.72, 19.0], [-0.11, 7.41, 18.98], [-2.47, 9.14, 18.96], [-4.85, 10.84, 18.94], [-7.25, 12.5, 18.96], [0.8, 3.62, 12.19]]}, "run_times": ["search for forms and paths on the learned potential PET-MAD (285 atoms): 6,306 s on 16 vCPUs (AMD EPYC).", "r²SCAN relaxations of forms, paths and saddles in the DFT code, 38 runs (285 atoms): 232 to 4,091 s each on 16 vCPUs (AMD EPYC, AMD EPYC 9755, Intel Xeon, Intel Xeon 6975P-C, Intel Xeon Platinum 8259CL).", "search for forms and paths on the learned potential PET-MAD, 12 runs (129 to 285 atoms): 3 to 4,746 s each on 8 vCPUs (AMD EPYC, Intel Xeon).", "r²SCAN relaxations of forms, paths and saddles in the DFT code, in which at least one calculation stopped for want of memory, 11 runs: 711 to 4,097 s each on 16 vCPUs (AMD EPYC, AMD EPYC 9755, Intel Xeon 6975P-C).", "r²SCAN relaxations of forms, paths and saddles in the DFT code, 11 runs (285 atoms): 451 to 2,273 s each on 32 vCPUs (AMD EPYC, AMD EPYC 9755, Intel Xeon, Intel Xeon 6975P-C).", "r²SCAN single point, with a search for lower electronic states, in the DFT code, 18 runs (284 to 285 atoms): 105 to 142 s each on one H100.", "PBEsol stresses of the perfect crystal, for its lattice, in the DFT code (2 atoms): 5 s on 16 vCPUs (AMD EPYC).", "PBEsol single point, with a search for lower electronic states, in the DFT code, 6 runs (129 to 285 atoms): 25 to 55 s each on one H100.", "RPBE stresses of the perfect crystal, for its lattice, in the DFT code (2 atoms): 5 s on 16 vCPUs (AMD EPYC).", "RPBE single point, with a search for lower electronic states, in the DFT code, 6 runs (129 to 285 atoms): 23 to 62 s each on one H100.", "r²SCAN relaxations of forms, paths and saddles in the DFT code, 2 runs (129 atoms): 318 to 940 s each on 8 vCPUs (AMD EPYC 9755, Intel Xeon).", "r²SCAN single point, with a search for lower electronic states, in the DFT code, 3 runs (128 to 129 atoms): 397 to 878 s each on 16 vCPUs (AMD EPYC, AMD EPYC 9755, Intel Xeon 6975P-C).", "PBEsol single point, with a search for lower electronic states, in the DFT code (128 atoms): 121 s on 16 vCPUs (AMD EPYC).", "RPBE single point, with a search for lower electronic states, in the DFT code (128 atoms): 146 s on 16 vCPUs (AMD EPYC)."]}